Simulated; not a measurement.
{"series": "Light impurities in ordered TiTaN₂, at Ti vacancies", "what_changes": "the guest", "about": "These values are gathered from the members' own records, and the series may have further members that aren't given here. A pair of members is compared in the methods that have both. The methods disagree on it if two put it in opposite orders, each by more than any stated margin, and it's otherwise too close to tell if one is within that margin. Signs are counted likewise. A percentage is null where the mean size is within the margin. Agreement between methods doesn't show that they're right.", "quantities": [{"quantity": "the static solution energy from the guest's element, with the removed atom going to its own pure element, in eV", "methods_and_checks": ["Calculated in VASP, in an ideal crystal, at r²SCAN's structures, which began from learned potentials' searches. The other methods are single points. We found no sound measurement for this sort of guest and host, so these values are unchecked."], "members": [{"member": "H", "note": "The guest's element is taken as H₂ gas. That vacancy isn't a plain one: with the guest a host atom leaves its site. Its own record lists a doubt.", "r²SCAN": 1.83, "r²SCAN+rVV10": 1.97, "PBEsol": 2.92, "RPBE": 2.16}, {"member": "B", "note": "The guest's element is taken as α-rhombohedral B. That vacancy isn't a plain one: with the guest a host atom leaves its site. Its own record lists a doubt.", "r²SCAN": 3.17, "r²SCAN+rVV10": 3.3, "PBEsol": 4.3, "RPBE": 3.44}, {"member": "C", "note": "The guest's element is taken as diamond, which is not its standard state. That vacancy isn't a plain one: with the guest a host atom leaves its site. Its own record lists a doubt.", "r²SCAN": 4.58, "r²SCAN+rVV10": 4.81, "PBEsol": 5.83, "RPBE": 4.6}, {"member": "O", "note": "The guest's element is taken as O₂ gas. Its own record lists a doubt.", "r²SCAN": 0.91, "r²SCAN+rVV10": 1.01, "PBEsol": 2.23, "RPBE": 1.56}, {"member": "F", "note": "The guest's element is taken as F₂ gas. Its own record lists a doubt.", "r²SCAN": 0.56, "r²SCAN+rVV10": 0.66, "PBEsol": 2.21, "RPBE": 1.45}, {"member": "Cl", "note": "The guest's element is taken as Cl₂ gas. Its own record lists a doubt.", "r²SCAN": 5.85, "r²SCAN+rVV10": 5.8, "PBEsol": 6.85, "RPBE": 6.41}], "agreement": {"margin": 0.03, "all methods": {"on_each_member's_sign": {"agree": 6, "disagree": 0}, "on_each_pair's_order": {"agree": 14, "disagree": 0, "too_close_to_tell": 1}}, "r²SCAN+rVV10 against r²SCAN": {"on_each_member's_sign": {"agree": 6, "disagree": 0}, "on_each_pair's_order": {"agree": 15, "disagree": 0}, "mean_difference": 0.108, "mean_absolute_difference_as_percent_of_the_mean_size": 4.4, "mean_absolute_difference_in_changes_between_members_as_percent_of_their_mean_size": 4.0}, "PBEsol against r²SCAN": {"on_each_member's_sign": {"agree": 6, "disagree": 0}, "on_each_pair's_order": {"agree": 14, "disagree": 0, "too_close_to_tell": 1}, "mean_difference": 1.24, "mean_absolute_difference_as_percent_of_the_mean_size": 44.0, "mean_absolute_difference_in_changes_between_members_as_percent_of_their_mean_size": 10.5}, "RPBE against r²SCAN": {"on_each_member's_sign": {"agree": 6, "disagree": 0}, "on_each_pair's_order": {"agree": 15, "disagree": 0}, "mean_difference": 0.453, "mean_absolute_difference_as_percent_of_the_mean_size": 16.1, "mean_absolute_difference_in_changes_between_members_as_percent_of_their_mean_size": 14.7}}}, {"quantity": "the static binding energy of an interstitial guest to the vacancy, positive where they attract, in eV", "methods_and_checks": ["Calculated in VASP, in an ideal crystal, at r²SCAN's structures, which began from learned potentials' searches. The other methods are single points. We found no sound measurement for this sort of guest and host, so these values are unchecked."], "members": [{"member": "H", "note": "That vacancy isn't a plain one: with the guest a host atom leaves its site. Its own record lists a doubt.", "r²SCAN": 1.07, "r²SCAN+rVV10": 1.15, "PBEsol": 1.44, "RPBE": 1.15}, {"member": "B", "note": "That vacancy isn't a plain one: with the guest a host atom leaves its site. Its own record lists a doubt.", "r²SCAN+rVV10": 1.32, "PBEsol": 1.75, "RPBE": 1.0}, {"member": "C", "note": "That vacancy isn't a plain one: with the guest a host atom leaves its site. Its own record lists a doubt.", "r²SCAN": 0.21, "r²SCAN+rVV10": 0.29, "PBEsol": 0.77, "RPBE": 0.38}, {"member": "O", "note": "Its own record lists a doubt.", "r²SCAN+rVV10": 0.86, "PBEsol": 1.18, "RPBE": 0.88}, {"member": "F", "note": "Its own record lists a doubt.", "r²SCAN": 1.5, "r²SCAN+rVV10": 1.66, "PBEsol": 1.96, "RPBE": 1.43}, {"member": "Cl", "note": "Its own record lists a doubt.", "r²SCAN+rVV10": 2.35, "PBEsol": 2.86, "RPBE": 2.09}]}]}